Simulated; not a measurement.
{"material": "Pm-3m NdZn(110) on R-3m BaNiF₆(11-20)", "family": "metals on semiconductors and insulators", "design": {"substrate": "BaNiF6", "film": "NdZn", "fit": 1}, "method": "Our DFT code. r²SCAN+rVV10 with PAW at 480 eV and a dipole correction, on two stoichiometric slabs that meet at one interface, in vacuum. A metal's slab is about 12 Å thick, and another's about 18 to 22 Å, or less in the densest crystals. The learned potential PET-MAD, with D3, thins the strained film, relaxes each slab's far face, and searches the placings of a few stored endings. It moves a magnetic metal, and some other magnets, only as a whole, and those thin as a usual metal does. For up to three pairs of endings, DFT then relaxes up to 6 Å on each side of the interface, with the rest of the film rigid, and the same atoms of each slab alone. The values are those of the pair with the highest work of separation less the cost of its two cuts, which is the potential's less what the bare slabs gain in DFT. Band edges are the unstrained bulk crystals' in HSE06, plus spin–orbit shifts from r²SCAN in VASP where an element is as heavy as Cu (in a magnet, only with Se, Br, Te or I). They are lined up by the atoms' potentials in each slab's middle, and followed to the interface along any field there. Where a metal's carriers enter r²SCAN's own bands, they are read just behind the relaxed atoms. The crystals were relaxed once beforehand in VASP's r²SCAN+rVV10, and PET-MAD ranked their faces.", "check_against_measurements": {"summary": "The barriers were compared with published measurements on 249 pairs, whatever face was measured and with a pair's two barriers related by its measured gap, and were 0.45 eV off for electrons and 0.53 for holes (root mean square), with the largest misses on wide gaps. Their differences between two substrates under one metal beat predicting none, though for electrons only narrowly without the gaps of over 5 eV, but those between two metals on one substrate didn't: they were 0.44 eV off against 0.38, though 70% of those measured at 0.2 eV or more had the right sign. The works were compared with those of 62 pairs, mostly from liquid drops on ceramics or glass and then raised by 28% (the median by which the solid metals' calculated surface energies exceed their liquids' measured surface tensions), and were 0.76 J/m² too high on average, most of all on nitrides, SiC and diamond, and their differences were worse than predicting none (1.04 against 0.54 J/m²). The dipole is unchecked. Where two metals' barriers were calculated to differ by 0.65 eV or more, the measured difference was typically a third of that, so a ranking of metals is the calculation's, and may not hold in real contacts. The 25 electron barriers that were calculated at 0.6 eV or less, with 1.5 eV or more for holes, were 0.5 eV too low on average. About a fifth of the library was added after this comparison: most of its magnets, ordered alloys and semimetals, every crystal of over 24 atoms, and those with Pr, Nd or a noble gas. Eleven electron barriers with those metals, seven of them Cr's, were then 0.77 eV off, or 0.43 without Cr on BN, which was 2.2 eV too low. Three more were stopped unfinished.", "properties": {"electron barrier": {"bar": "missed, with an error in a change of substrate of 0.63 eV, against a bar of 0.40 and 1.31 for predicting no change", "least_change_taken_as_resolved": "0.65 eV"}, "hole barrier": {"bar": "missed, with an error in a change of substrate of 0.80 eV, against a bar of 0.40 and 1.71 for predicting no change", "least_change_taken_as_resolved": "0.8 eV"}}, "failed": {"a barrier's change between two metals on one substrate": "an error of 0.44 eV, against a bar of 0.40 and 0.38 for predicting no change", "work of separation": "an error in a change of 1.04 J/m², against a bar of 0.45 and 0.54 for predicting no change"}}, "known_limit": "Against measurements of liquid metals on crystals with a gap, this method's works of separation did worse than predicting no change. They are those of ideal, clean faces, and can be many times the measured ones, above all on diamond, SiC and nitrides.", "no_result": "In the learned potential PET-MAD the two crystals' atoms mix at once, so the search found no abrupt interface.", "run_times": ["r²SCAN+rVV10 potentials and edges of a bulk crystal in our DFT code (8 atoms): 6 s on 16 vCPUs (AMD EPYC).", "HSE06 band edges of a bulk crystal in our DFT code (8 atoms): 9 s on 16 vCPUs (AMD EPYC)."]}